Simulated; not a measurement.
{"reaction": "Ir(Me-amd)(CO)2 + HCl → IrH(Me-amd)Cl(CO)2", "what": "Oxidative addition in the gas: the metal inserts into the Cl–H bond of HCl.", "abbreviations": {"Me-amd": "N,N'-dimethylacetamidinate, C4H9N2"}, "about": "One reaction of two uncharged molecules in the gas. The first is a precursor for atomic layer or chemical vapour deposition, a fragment of one or the product of its earlier exchanges, and the other a co-reactant, etchant, by-product or radical that it may meet. Such reactions run where doses overlap, and are only analogues of those on a surface. The reaction was listed by rule, so the same pair may react faster in another way, and its molecules may never have been made. Each is taken as a monomer, though some, such as BH3 and many of Al's, dimerise. Formulas show which atoms are joined, and no multiple bonds.", "method": {"program": "PySCF 2.15.1, in Gaussian basis sets with density fitting. Elements beyond Kr have scalar-relativistic core potentials, and lighter ones no relativity.", "search": "The learned potential OrbMol-v2 searched each molecule's shapes, conformers and spins. It sought the path from random guesses with the bonds half made, and by drawing the free molecules together, and followed each saddle down on both sides. Isomers of one complex are taken to interconvert freely.", "structures": "The lowest few forms of each molecule and the lowest path's saddles were relaxed in ωB97X-D3(BJ), in def2-TZVP with def2-SVP on C and H. So were that path's intermediates, and the reactants' complex and the deepest one where the potential binds them by over 34 kJ/mol, in one whole spin. That functional also gave the harmonic vibrations (by finite differences), the dipoles, the Mayer bond orders and the Hirshfeld charges, whose free atoms are spherical, spin-restricted Hartree–Fock ones.", "energies": "Single points on those structures in def2-TZVPD, with no counterpoise correction. ωB97M-V is the main method, and each molecule has the spin that is lowest in it. Open shells are unrestricted, and so is a singlet saddle, pair's complex or molecule with a partly filled d shell, where ωB97X-D3(BJ) finds that lower. Those states were tested for stability only in that functional, from which the others start. The d⁰ molecules of Cr, Ru and Os were tested too, unless a doubt says otherwise, but are taken as open shells only where all four functionals prefer that by 8 kJ/mol or more, since exact exchange favours it. Other singlet molecules are restricted and untested. r²SCAN has no exact exchange, and usually puts barriers too low. Spin–orbit coupling is left out, but for the levels of free O, OH and halogen atoms, which are from separate first-order PBE0 runs in our DFT code.", "thermal_terms": "Ideal gases at 1 bar, of rigid rotors with unscaled harmonic vibrations, each in one conformer. The entropy of modes under about 100 cm⁻¹ is damped by Grimme's formula. All the methods share these terms.", "rates": "Transition-state theory from the free reactants over each saddle, with Eckart's tunnelling. That is in series with their meeting, as hard spheres 5 Å across, and with the products' parting, by detailed balance with such a meeting (or for a single product, with its falling apart at kT/h). They're forward rates, in the limit of high pressure, with any complex in a steady state. An error of 10 kJ/mol changes one eightfold at 300 °C. The shared entropies' error can be tenfold too, and isn't in the spread."}, "known_errors": ["Against measurements on small molecules, ωB97M-V missed three of our five marks. Its reaction enthalpies are off by 7 kJ/mol on average (8%) in 27 cases with no transition metal, which passed, and by 20 (24%) in 14 with one, which missed. Its 16 rates of abstraction are off threefold on average, which passed. Its 12 other rates are off twentyfold, and their changes between like cases by 106%, which missed. The worst are its only two of transition metals: Ti(NMe2)4 with NH3 is ten million times too slow, for no known reason, and Fe(CO)4 with H2, which changes spin, 20,000 times too fast. Its 20 activation energies are off by 7 kJ/mol (42%), which missed. In that order CCSD(T), which lacks that Ti case, is off by 6%, 16%, elevenfold, eightfold and 21%. Four more cases have no calculated rate. Nearly all the rates are of silanes and germanes, and none is of Mo, W, Ru, Rh or Ir, nor of an exchange between centres, a silylation, an addition to an oxo or a transfer of O.", "In 47 random cases with a rate, most of them small, a separate search from other random starts gave one over ten times higher in 1 (2%), by 300,000 times, and over ten times lower in 2.", "DFT refines only the potential's lowest saddle for a stage, unless that fails. "], "molecules": {"Ir(Me-amd)(CO)2": {"spin": "singlet", "charges_e": ["Ir +0.06"], "dipole_D": 4.9, "symmetry_number": 1}, "HCl": {"spin": "singlet", "reacting_bonds": ["Cl–H 1.28 Å, order 0.99"], "charges_e": ["Cl -0.13"], "dipole_D": 1.26, "symmetry_number": 1}, "IrH(Me-amd)Cl(CO)2": {"spin": "singlet", "reacting_bonds": ["Ir–Cl 2.45 Å, order 0.60", "Ir–H 1.58 Å, order 0.80"], "charges_e": ["Ir +0.21"], "dipole_D": 3.98, "symmetry_number": 1}}, "the_parted_bond_in_the_product": "Cl–H 4.02 Å, order 0.10", "reaction_enthalpy_at_298_K_kJ_mol": {"ωB97M-V": -80.1, "PW6B95-D3(BJ)": -64.5, "PBE0-D3(BJ)": -72.2, "r²SCAN-D4": -79.8, "range": "15.6 kJ/mol, 21% of their mean size", "signs": "agree"}, "of_which_zero_point_kJ_mol": 12.3, "reaction_entropy_at_298_K_J_mol_K": -162.4, "ωB97M-V_reaction_free_energy_at_1_bar_kJ_mol": {"100 °C": -19.7, "200 °C": -3.8, "300 °C": 12.0, "400 °C": 27.6}, "paths": [{"whole_spin": "singlet", "tries": 176, "path": "The lowest found. A lower one may exist.", "stages": [{"imaginary_mode_cm-1": "575i", "enthalpy_over_the_free_reactants_at_298_K_kJ_mol": {"ωB97M-V": 47.9, "PW6B95-D3(BJ)": 50.3, "PBE0-D3(BJ)": 39.0, "r²SCAN-D4": 23.0, "range": "27.3 kJ/mol, 68% of their mean size", "signs": "agree"}, "of_which_zero_point_kJ_mol": 3.5, "entropy_at_298_K_J_mol_K": -153.0, "parting": ["Cl–H 1.78 Å, order 0.32"], "forming": ["Ir–Cl 2.71 Å, order 0.40", "Ir–H 1.60 Å, order 0.64"], "charge_on_the_first_reactants_atoms_e": 0.28, "structure_Å": "Ir 0.00 0.00 0.00; C 0.73 -2.79 -1.61; H -0.31 -3.07 -1.86; H 1.32 -3.71 -1.46; H 1.16 -2.26 -2.48; N 0.79 -1.92 -0.46; C 0.55 -2.33 0.78; C 0.37 -3.75 1.21; H 0.94 -4.44 0.57; H 0.67 -3.90 2.25; H -0.70 -4.00 1.11; N 0.40 -1.27 1.58; C -0.22 -1.34 2.89; H 0.23 -2.13 3.50; H -0.06 -0.38 3.41; H -1.31 -1.52 2.82; C -0.23 0.85 -1.68; O -0.39 1.34 -2.70; C 0.42 1.59 0.84; O 0.74 2.55 1.38; Cl -2.39 -1.28 -0.15; H -1.56 0.23 0.29"}], "lowest_complexes_found": [{"what": "the reactants' complex", "enthalpy_over_the_free_reactants_at_298_K_kJ_mol": {"ωB97M-V": -30.3, "PW6B95-D3(BJ)": -30.3, "PBE0-D3(BJ)": -37.4, "r²SCAN-D4": -40.9, "range": "10.6 kJ/mol, 31% of their mean size", "signs": "agree"}, "entropy_at_298_K_J_mol_K": -138.3, "parting": ["Cl–H 1.33 Å, order 0.79"], "forming": ["Ir–Cl 3.45 Å, order 0.09", "Ir–H 2.15 Å, order 0.21"], "charge_on_the_first_reactants_atoms_e": 0.11}]}], "rates": {"°C": [100, 200, 300, 400], "log10_rate_constant_cm3_per_molecule_and_s": {"ωB97M-V": [-21.0, -19.4, -18.3, -17.5], "PW6B95-D3(BJ)": [-21.3, -19.7, -18.5, -17.7], "PBE0-D3(BJ)": [-19.7, -18.4, -17.5, -16.8], "r²SCAN-D4": [-17.5, -16.7, -16.1, -15.6], "range": [3.8, 3.0, 2.4, 2.1]}, "ωB97M-V_log10_chance_per_collision": [-11.6, -10.0, -9.0, -8.2], "ωB97M-V_limited_at_300_°C_by": "a saddle", "ωB97M-V_tunnelling_factor_at_the_highest_saddle": [1.2, 1.1, 1.1, 1.1]}, "doubts": ["A single product has to lose its energy in collisions, so at a reactor's low pressure the rate can be far lower, or the product may fall apart in another way.", "Some of these results are doubtful; see the notes after them."], "notes_on_the_results": {"doubts": ["The product's values are for its lowest isomer, whose new ligands are 173° apart. The path may end in a higher isomer that has them side by side, and no way between the two was sought."]}, "run_times": ["search over shapes, conformers and spins, with the learned potential OrbMol-v2, 3 runs (2 to 22 atoms): 10 to 226 s each on 4 vCPUs (AMD EPYC).", "ωB97X-D3(BJ) relaxations and vibrations, and single points in four functionals, in PySCF, 2 runs (20 to 22 atoms): 1,633 to 3,238 s each on 16 vCPUs (AMD EPYC).", "ωB97X-D3(BJ) relaxations and vibrations, and single points in four functionals, in PySCF (2 atoms): 8 s on 4 vCPUs (AMD EPYC).", "search for a reaction's path, with the learned potential OrbMol-v2, 2 runs (22 atoms): 809 to 1,078 s each on 16 vCPUs (AMD EPYC, Intel Xeon).", "ωB97X-D3(BJ) saddle search and vibrations, and single points in four functionals, in PySCF (22 atoms): 1,226 s on 16 vCPUs (AMD EPYC).", "ωB97X-D3(BJ) relaxation of a complex, its vibrations, and single points in four functionals, in PySCF (22 atoms): 2,394 s on 16 vCPUs (Intel Xeon)."]}